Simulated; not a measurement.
{"formula": "Zr3MnIr2", "space_group": "P4/mmm", "property": "altermagnetism and spin splitting", "method": {"name": "r²SCAN", "program": "dft", "known_error": "Its classing of a given order agreed with a second analysis for all 137 antiferromagnets in our tests, so it is as sure as the calculated order and structure."}, "notes": ["The values leave out spin–orbit coupling.", "The remaining notes are on the crystal's structure and ground state.", "r²SCAN can give a metal moments that are too large, or that the real one lacks, and can choose the wrong order."], "values": {"is_altermagnet": false, "largest_spin_moment_within_a_sphere_μB": 3.56}, "structure": {"cell": {"a": 3.291, "c": 10.049}, "sites": [["Zr", "1a", 0, 0, 0], ["Zr", "2g", 0, 0, 0.326], ["Mn", "1d", 0.5, 0.5, 0.5], ["Ir", "2h", 0.5, 0.5, 0.1588]], "relaxed_in": "r²SCAN", "starting_structure": "a guess, made by putting other elements into a known structure and scaling its cell"}, "ground_state": {"method": "r²SCAN", "program": "dft", "energy_above_hull_meV_per_atom": 119, "magnetic_order": "antiferromagnetic"}, "notes_on_the_results": {"notes": ["In the calculated order, spins are parallel out to 9.87 Å, and opposed in all of the Mn–Mn pairs at 10.05 Å and in none at 10.41 Å. The real crystal's pattern can be another.", "It isn't an altermagnet, since a translation takes one spin's atoms to the other's, which makes the two spins' bands the same at every k-point. None of the orders that were searched is one."]}}